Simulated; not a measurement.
{"material": "Fm-3m NaI(100) on F-43m LiZnN(100)", "family": "junctions of semiconductors and insulators", "design": {"substrate": "LiZnN", "film": "NaI", "fit": 1}, "method": "One abrupt interface between two stoichiometric slabs in vacuum, at 0 K, with the film strained to the substrate. Indices are on the axes of each space group's standard setting. Each crystal was relaxed beforehand in r²SCAN+rVV10 in VASP. The learned potential PET-MAD ranked its faces and endings, and with D3 chose the arrangement, and but for magnetic metals and some other magnets set the film's thinning and inner displacements and each slab's far face, which DFT holds as they are. r²SCAN+rVV10 in our DFT code (PAW, 480 eV, dipole correction) relaxed up to 6 Å on each side of the interface, and the same atoms of each slab alone, for up to three pairs of endings. The values are those of the pair with the highest work of separation less the cost of its two cuts, which is the potential's less what the bare slabs gain in DFT. Band edges are those of the unstrained bulk crystals in HSE06, plus any spin–orbit shift from r²SCAN in VASP, lined up by the atoms' potentials in each slab's middle, and followed to the interface along any field there.", "check_against_measurements": {"summary": "The valence offsets were compared with published measurements on 103 pairs, whatever face was measured, and the conduction offsets on 40, many of them derived from measured gaps. They were 0.91 and 0.93 eV off (root mean square). Half of the valence offsets were within 0.38 eV, but 19 missed by over 1 eV, and the worst by 3.9 eV. Sorted afterwards, those with a face that is said to be made neutral by a partly filled plane, or with a warning of a field, did no better than predicting no change, and those with a gap of over 6 eV were about 1.2 eV off. The work and the dipole are unchecked. About a fifth of the library was added after this comparison: most of its magnets, ordered alloys and semimetals, every crystal of over 24 atoms, and those with Pr, Nd or a noble gas.", "properties": {"valence offset": {"bar": "missed, with a mean error in a change of 0.92 eV, against a bar of 0.35 and 1.76 for predicting no change", "least_change_taken_as_resolved": "0.95 eV"}, "conduction offset": {"bar": "missed, with a mean error in a change of 0.70 eV, against a bar of 0.35 and 1.42 for predicting no change", "least_change_taken_as_resolved": "0.95 eV"}}}, "known_limit": "Our DFT code often warns that a k-mesh, which is shifted off Γ, lacks the crystal's symmetry. For 107 bulk crystals with that warning, the HSE06 gaps were within 0.1 eV of VASP's. Its effect on the slabs is untested.", "warnings": ["Nothing tests how far the two crystals would react in time, or whether this interface could be grown. Other faces, endings or oxygen contents can give very different values."], "caution": "Some of these results are doubtful; see the notes after them.", "substrate": {"formula": "LiZnN", "space_group": "F-43m", "lattice_lengths_A": [4.86, 4.86, 4.86], "face": "(100)", "cells_in_the_ending": 2, "outer_planes_before_relaxing": "LiZn, N₂ at 1.2 Å, Li₂Zn₂ at 2.4 Å", "on_the_relaxed_bare_face": "each element's outermost atom lies at a depth of 0.0 Å for Zn, 0.4 Å for N and 0.5 Å for Li", "hse06_gap_eV": 1.9, "r2scan_rvv10_gap_without_spin_orbit_coupling_eV": 1.03, "spin_orbit_coupling_included": true, "bare_ionisation_energy_eV": 4.59, "bare_electron_affinity_eV": 2.69}, "film": {"formula": "NaI", "space_group": "Fm-3m", "lattice_lengths_A": [6.381, 6.381, 6.381], "face": "(100)", "cells_in_the_ending": 1, "outer_planes_before_relaxing": "NaI, NaI at 3.2 Å", "on_the_relaxed_bare_face": "each element's outermost atom lies at a depth of 0.0 Å for I and 0.2 Å for Na", "note": "The lattice lengths are the unstrained crystal's, and the bare levels the strained film's.", "hse06_gap_eV": 4.47, "r2scan_rvv10_gap_without_spin_orbit_coupling_eV": 4.49, "spin_orbit_coupling_included": true, "bare_ionisation_energy_eV": 6.22, "bare_electron_affinity_eV": 1.75}, "fit": "5 cells of NaI(100) on 8 of LiZnN(100), with [031] along [010], in 94.5 Å² and 276 atoms; the film is strained by −3.7% and −3.7% in the plane and +1.8% along its normal", "values": {"valence_offset_eV": -1.72, "conduction_offset_eV": 0.84, "work_of_separation_J_per_m2": 0.18, "shortest_distance_across_A": 2.43, "interface_dipole_eV": -0.09, "alignment": "straddling (type I), with the lower conduction edge in LiZnN and the higher valence edge in LiZnN"}, "standard_errors": {}, "definitions": {"valence_offset_eV": "The film's valence edge less the substrate's.", "conduction_offset_eV": "The film's conduction edge less the substrate's.", "work_of_separation_J_per_m2": "The energy to part the interface into two relaxed slabs, with the film still strained.", "shortest_distance_across_A": "The shortest distance between an atom of the substrate and one of the film.", "interface_dipole_eV": "How far joining raises the film's levels against the substrate's, from where a common vacuum level puts them."}, "search": ["the learned potential PET-MAD, with D3's dispersion, relaxed 32 placings, and has a work of separation of 0.30 J/m² for this one", "LiZnN(100) is made neutral by a partly filled outer plane, and ends, before relaxing and in 2 cells of its face, in LiZn, N₂ at 1.2 Å, Li₂Zn₂ at 2.4 Å", "NaI ends, before relaxing and in one cell of its face, in NaI, NaI at 3.2 Å"], "other_endings": [], "bonding": "shortest distance across 2.43 Å (Na–N, the film's atom first); contacts within 1.17 times their covalent radii and 0.7 Å of both atoms' shortest: Na–N 3.2 per nm² at 2.43–2.61 Å, Na–Li 5.3 per nm² at 2.74–3.42 Å, I–Li 4.2 per nm² at 2.77–2.91 Å, I–Zn 1.1 per nm² at 2.89 Å, Na–Zn 4.2 per nm² at 3.00–3.24 Å", "structure": {"cell_A": [[-6.873, 6.873, 0.0], [-6.873, -6.873, 0.0], [0.0, 0.0, 53.76]], "symbols": "Li Zn N N Li Zn Li Zn N N Li Zn Li Zn N N Li Zn Li Zn N N Li Zn Li Zn N N Li Zn Li Zn N N Li Zn Li Zn N N Li Zn Li Zn N N Li Zn Li Zn N N Li Zn Li Zn N N Li Zn Li Zn N N Li Zn Li Zn N N Li Zn Li Zn N N Li Zn Li Zn N N Li Zn Li Zn N N Li Zn Li Zn N N Li Zn Li Zn N N Li Zn Li Zn N N Li Zn Li Zn N N Li Zn Li Zn N N Li Zn Li Zn N N Li Zn Li Zn N N Li Zn Li Zn N N Li Zn Li Zn N N Li Zn Li Zn N N Li Zn Li Zn N N Li Zn Li Zn N N Li Zn Li Zn N N Li Zn Li Zn N N Li Zn Li Zn N N Li Zn Li Zn N N Li Zn Li Zn N N Li Zn Li Zn N N Li Zn Li Zn N N Li Zn Li Zn N N Li Zn Li Zn N N Li Zn Na I Na I Na I Na I Na I Na I Na I Na I Na I Na I Na I Na I Na I Na I Na I Na I Na I Na I Na I Na I Na I Na I Na I Na I Na I Na I Na I Na I Na I Na I", "substrate_atoms": 216, "positions_from_the_learned_potential_A": [[-9.46, -1.72, 6.66], [-6.84, 3.43, 6.93], [-8.6, -3.43, 7.53], [-5.16, 3.44, 7.69], [-6.68, -3.44, 9.18], [-11.95, -1.72, 8.68], [-10.27, -3.44, 8.61], [-8.48, -1.72, 8.86], [-6.86, 5.16, 10.13], [-10.26, -1.72, 9.99], [-12.01, -1.72, 11.21], [-10.3, -3.44, 11.19], [-8.6, -1.72, 11.27], [-6.88, -3.44, 11.39], [-5.15, 3.44, 12.49], [-8.59, -3.44, 12.49], [-10.31, -0.0, 13.7], [-8.59, -1.72, 13.7], [-6.87, -0.0, 13.7], [-5.15, 5.15, 13.7], [-10.31, -1.72, 14.92], [-6.87, -1.72, 14.92], [-8.59, -1.72, 16.13], [-6.87, -0.0, 16.13], [-12.03, -1.72, 16.13], [-10.31, -0.0, 16.13], [-8.59, -0.0, 17.35], [-12.03, -0.0, 17.35], [-6.87, -3.44, 18.56], [-12.03, -1.72, 18.56], [-10.31, -3.44, 18.56], [-8.59, -1.72, 18.56], [-6.87, -1.72, 19.78], [-10.31, -1.72, 19.78], [-5.15, 5.15, 20.99], [-10.31, -3.44, 20.99], [-8.59, -1.72, 20.99], [-6.87, -3.44, 20.99], [-5.15, 3.44, 22.21], [-8.59, -3.44, 22.21], [-10.31, -3.43, 23.56], [-8.59, -1.69, 23.47], [-6.89, -3.43, 23.46], [-5.16, 5.14, 23.49], [-10.32, -1.64, 24.57], [-6.89, -1.77, 24.7], [-8.95, -2.38, 25.77], [-6.63, -3.64, 25.9], [-11.65, -1.99, 26.16], [-4.34, 2.28, 25.98], [-8.52, -3.2, 27.64], [-5.26, 3.25, 27.25], [-3.57, 3.51, 28.16], [-7.99, -1.45, 27.92], [-2.58, 1.72, 6.66], [-6.84, -0.0, 6.93], [-1.73, 0.0, 7.53], [-5.16, 0.0, 7.69], [-13.55, 0.0, 9.18], [-5.08, 1.72, 8.68], [-3.4, 0.0, 8.61], [-8.48, -5.15, 8.86], [-6.86, 1.72, 10.13], [-3.39, 1.72, 9.99], [-5.14, 1.72, 11.21], [-3.42, -0.0, 11.19], [-1.72, 1.72, 11.27], [-0.0, -0.0, 11.39], [-5.15, -0.0, 12.49], [-1.72, 0.0, 12.49], [-3.44, 3.44, 13.7], [-1.72, 1.72, 13.7], [-6.87, -3.44, 13.7], [-5.15, 1.72, 13.7], [-3.44, 1.72, 14.92], [-6.87, -5.15, 14.92], [-1.72, 1.72, 16.13], [-6.87, -3.44, 16.13], [-5.15, 1.72, 16.13], [-3.44, 3.44, 16.13], [-8.59, -3.44, 17.35], [-5.15, 3.44, 17.35], [0.0, 0.0, 18.56], [-5.15, 1.72, 18.56], [-3.44, 0.0, 18.56], [-1.72, 1.72, 18.56], [-6.87, -5.15, 19.78], [-3.44, 1.72, 19.78], [-5.15, 1.72, 20.99], [-3.44, -0.0, 20.99], [-1.72, 1.72, 20.99], [0.0, 0.0, 20.99], [-5.15, 0.0, 22.21], [-1.72, 0.0, 22.21], [-3.44, -0.03, 23.36], [-8.56, -5.14, 23.34], [-6.87, 6.85, 23.47], [-5.19, 1.69, 23.44], [-3.37, 1.59, 24.53], [-6.93, -5.21, 24.63], [-1.72, 1.51, 25.66], [-13.51, -0.11, 25.94], [-5.82, 1.39, 27.86], [-3.47, -0.18, 25.73], [-1.72, 0.23, 27.22], [-4.96, -0.16, 27.03], [-3.56, 0.42, 28.14], [-8.14, -4.97, 28.03], [-9.46, 1.72, 6.66], [-13.71, -0.0, 6.93], [-8.6, 0.0, 7.53], [-12.03, 0.0, 7.69], [-6.68, 0.0, 9.18], [-11.95, 1.72, 8.68], [-10.27, 0.0, 8.61], [-8.48, 1.72, 8.86], [-6.86, -5.15, 10.13], [-10.26, 1.72, 9.99], [-12.01, 1.72, 11.21], [-10.3, -0.0, 11.19], [-8.6, 1.72, 11.27], [-6.88, -0.0, 11.39], [-12.03, 0.0, 12.49], [-8.59, -0.0, 12.49], [-3.44, -3.44, 13.7], [-8.59, 1.72, 13.7], [-6.87, 3.44, 13.7], [-5.15, -5.15, 13.7], [-10.31, 1.72, 14.92], [-6.87, 1.72, 14.92], [-8.59, 1.72, 16.13], [-6.87, 3.44, 16.13], [-12.03, 1.72, 16.13], [-3.44, -3.44, 16.13], [-8.59, 3.44, 17.35], [-5.15, -3.44, 17.35], [-6.87, 0.0, 18.56], [-12.03, 1.72, 18.56], [-10.31, -0.0, 18.56], [-8.59, 1.72, 18.56], [-6.87, 1.72, 19.78], [-10.31, 1.72, 19.78], [-5.15, -5.15, 20.99], [-10.31, -0.0, 20.99], [-8.59, 1.72, 20.99], [-6.87, 0.0, 20.99], [-12.03, 0.0, 22.21], [-8.59, -0.0, 22.21], [-10.27, -0.01, 23.32], [-8.55, 1.72, 23.4], [-6.89, -0.03, 23.45], [-5.17, -5.16, 23.52], [-10.22, 1.7, 24.58], [-6.89, 1.67, 24.63], [-8.51, 1.47, 25.8], [-6.59, -0.04, 25.89], [-5.35, -5.29, 27.68], [-10.73, 0.08, 25.59], [-8.12, 0.37, 27.59], [-11.86, -0.21, 27.1], [-10.19, -0.07, 28.06], [-8.37, 2.13, 28.2], [-2.58, -1.72, 6.66], [-6.84, -3.44, 6.93], [-8.6, 3.44, 7.53], [-5.16, -3.44, 7.69], [-6.68, 3.44, 9.18], [-5.08, -1.72, 8.68], [-10.27, 3.44, 8.61], [-8.48, 5.16, 8.86], [-6.86, -1.72, 10.13], [-3.39, -1.72, 9.99], [-5.14, -1.72, 11.21], [-10.3, 3.44, 11.19], [-1.72, -1.72, 11.27], [-6.88, 3.44, 11.39], [-5.15, -3.44, 12.49], [-8.59, 3.44, 12.49], [-3.44, -0.0, 13.7], [-1.72, -1.72, 13.7], [-6.87, 6.87, 13.7], [-5.15, -1.72, 13.7], [-3.44, -1.72, 14.92], [-6.87, 5.15, 14.92], [-1.72, -1.72, 16.13], [-6.87, 6.87, 16.13], [-5.15, -1.72, 16.13], [-3.44, -0.0, 16.13], [-1.72, -0.0, 17.35], [-5.15, -0.0, 17.35], [-6.87, 3.44, 18.56], [-5.15, -1.72, 18.56], [-10.31, 3.44, 18.56], [-1.72, -1.72, 18.56], [-6.87, 5.15, 19.78], [-3.44, -1.72, 19.78], [-5.15, -1.72, 20.99], [-10.31, 3.44, 20.99], [-8.59, 5.15, 20.99], [-6.87, 3.44, 20.99], [-5.15, -3.44, 22.21], [-8.59, 3.44, 22.21], [-10.31, 3.43, 23.48], [-1.71, -1.68, 23.31], [-6.86, 3.44, 23.46], [-5.17, -1.74, 23.43], [-3.42, -1.73, 24.49], [-6.92, 5.11, 24.65], [-8.73, 4.5, 25.34], [-6.75, 3.36, 25.95], [-5.03, -1.89, 25.88], [-10.54, 2.95, 26.12], [-8.64, 3.53, 26.98], [-5.18, -3.47, 27.13], [-5.1, -1.87, 28.13], [-1.77, -1.58, 27.53], [-8.32, 3.37, 46.88], [-11.07, 2.0, 47.1], [-11.08, 2.0, 43.84], [-8.33, 3.37, 43.76], [-8.33, 3.37, 40.56], [-11.08, 1.99, 40.56], [-11.08, 1.99, 37.31], [-8.33, 3.37, 37.31], [-8.28, 3.38, 34.25], [-11.04, 2.02, 34.05], [-10.99, 2.09, 31.04], [-8.13, 3.36, 30.68], [-6.95, -6.25, 46.88], [-2.83, -0.75, 47.1], [-2.83, -0.75, 43.84], [-6.96, -6.25, 43.76], [-6.96, -6.25, 40.56], [-2.83, -0.75, 40.56], [-2.83, -0.75, 37.31], [-6.96, -6.25, 37.31], [-6.91, -6.24, 34.24], [-2.82, -0.73, 34.11], [-2.57, -0.72, 31.16], [-6.86, -6.04, 30.39], [-4.2, 2.0, 46.88], [-6.95, 0.63, 47.1], [-6.95, 0.62, 43.84], [-4.21, 2.0, 43.76], [-4.21, 1.99, 40.56], [-6.96, 0.62, 40.56], [-6.96, 0.62, 37.31], [-4.21, 1.99, 37.31], [-4.25, 2.05, 34.19], [-6.98, 0.62, 33.94], [-7.08, 0.47, 30.84], [-4.14, 1.86, 30.49], [-9.7, -0.75, 46.88], [-5.58, 4.75, 47.1], [-5.58, 4.75, 43.84], [-9.71, -0.75, 43.76], [-9.71, -0.75, 40.56], [-5.58, 4.74, 40.56], [-5.58, 4.74, 37.31], [-9.71, -0.75, 37.31], [-9.75, -0.8, 34.19], [-5.61, 4.77, 33.95], [-5.85, 5.1, 28.7], [-9.99, -0.8, 30.75], [-5.58, -2.12, 46.88], [-8.33, -3.5, 47.1], [-8.33, -3.5, 43.84], [-5.58, -2.13, 43.76], [-5.58, -2.13, 40.56], [-8.33, -3.5, 40.56], [-8.33, -3.5, 37.31], [-5.58, -2.13, 37.31], [-5.61, -2.12, 34.21], [-8.33, -3.53, 33.85], [-8.29, -3.32, 30.69], [-5.42, -2.05, 30.86]], "relaxed_positions_A": [[-9.46, -1.72, 6.66], [-6.84, 3.43, 6.93], [-8.6, -3.43, 7.53], [-5.16, 3.44, 7.69], [-6.68, -3.44, 9.18], [-11.95, -1.72, 8.68], [-10.27, -3.44, 8.61], [-8.48, -1.72, 8.86], [-6.86, 5.16, 10.13], [-10.26, -1.72, 9.99], [-12.01, -1.72, 11.21], [-10.3, -3.44, 11.19], [-8.6, -1.72, 11.27], [-6.88, -3.44, 11.39], [-5.15, 3.44, 12.49], [-8.59, -3.44, 12.49], [-10.31, 0.0, 13.7], [-8.59, -1.72, 13.7], [-6.87, 0.0, 13.7], [-5.15, 5.15, 13.7], [-10.31, -1.72, 14.92], [-6.87, -1.72, 14.92], [-8.59, -1.72, 16.13], [-6.87, 0.0, 16.13], [-12.03, -1.72, 16.13], [-10.31, 0.0, 16.13], [-8.59, 0.0, 17.35], [-12.03, 0.0, 17.35], [-6.87, -3.44, 18.56], [-12.03, -1.72, 18.56], [-10.31, -3.44, 18.56], [-8.59, -1.72, 18.56], [-6.87, -1.72, 19.78], [-10.31, -1.72, 19.78], [-5.15, 5.15, 20.99], [-10.31, -3.44, 20.99], [-8.59, -1.72, 20.99], [-6.87, -3.44, 20.99], [-5.15, 3.44, 22.21], [-8.59, -3.44, 22.21], [-10.27, -3.42, 23.6], [-8.6, -1.68, 23.45], [-6.92, -3.41, 23.57], [-5.1, 5.13, 23.5], [-10.26, -1.64, 24.62], [-6.92, -1.65, 24.6], [-8.65, -2.24, 25.83], [-6.22, -4.46, 25.98], [-11.31, -2.04, 26.31], [-4.15, 2.39, 25.99], [-8.6, -2.67, 27.93], [-5.18, 3.19, 27.27], [-3.62, 3.7, 28.36], [-7.42, -1.11, 27.89], [-2.58, 1.72, 6.66], [-6.84, -0.0, 6.93], [-1.73, 0.0, 7.53], [-5.16, 0.0, 7.69], [-13.55, 0.0, 9.18], [-5.08, 1.72, 8.68], [-3.4, 0.0, 8.61], [-8.48, -5.15, 8.86], [-6.86, 1.72, 10.13], [-3.39, 1.72, 9.99], [-5.14, 1.72, 11.21], [-3.42, -0.0, 11.19], [-1.72, 1.72, 11.27], [-0.0, -0.0, 11.39], [-5.15, 0.0, 12.49], [-1.72, 0.0, 12.49], [-3.44, 3.44, 13.7], [-1.72, 1.72, 13.7], [-6.87, -3.44, 13.7], [-5.15, 1.72, 13.7], [-3.44, 1.72, 14.92], [-6.87, -5.15, 14.92], [-1.72, 1.72, 16.13], [-6.87, -3.44, 16.13], [-5.15, 1.72, 16.13], [-3.44, 3.44, 16.13], [-8.59, -3.44, 17.35], [-5.15, 3.44, 17.35], [0.0, 0.0, 18.56], [-5.15, 1.72, 18.56], [-3.44, 0.0, 18.56], [-1.72, 1.72, 18.56], [-6.87, -5.15, 19.78], [-3.44, 1.72, 19.78], [-5.15, 1.72, 20.99], [-3.44, 0.0, 20.99], [-1.72, 1.72, 20.99], [0.0, 0.0, 20.99], [-5.15, 0.0, 22.21], [-1.72, 0.0, 22.21], [-3.45, -0.06, 23.41], [-8.6, -5.15, 23.33], [-6.88, 6.8, 23.41], [-5.17, 1.7, 23.44], [-3.41, 1.51, 24.55], [-6.94, -5.38, 24.56], [-1.74, 1.07, 25.59], [-13.19, -0.34, 25.84], [-6.22, 1.43, 27.68], [-3.87, -0.3, 25.87], [-2.21, 0.62, 27.45], [-5.4, -0.4, 27.21], [-4.02, 0.7, 28.24], [-8.37, -4.52, 27.79], [-9.46, 1.72, 6.66], [-13.71, -0.0, 6.93], [-8.6, 0.0, 7.53], [-12.03, 0.0, 7.69], [-6.68, 0.0, 9.18], [-11.95, 1.72, 8.68], [-10.27, 0.0, 8.61], [-8.48, 1.72, 8.86], [-6.86, -5.15, 10.13], [-10.26, 1.72, 9.99], [-12.01, 1.72, 11.21], [-10.3, -0.0, 11.19], [-8.6, 1.72, 11.27], [-6.88, -0.0, 11.39], [-12.03, 0.0, 12.49], [-8.59, 0.0, 12.49], [-3.44, -3.44, 13.7], [-8.59, 1.72, 13.7], [-6.87, 3.44, 13.7], [-5.15, -5.15, 13.7], [-10.31, 1.72, 14.92], [-6.87, 1.72, 14.92], [-8.59, 1.72, 16.13], [-6.87, 3.44, 16.13], [-12.03, 1.72, 16.13], [-3.44, -3.44, 16.13], [-8.59, 3.44, 17.35], [-5.15, -3.44, 17.35], [-6.87, 0.0, 18.56], [-12.03, 1.72, 18.56], [-10.31, 0.0, 18.56], [-8.59, 1.72, 18.56], [-6.87, 1.72, 19.78], [-10.31, 1.72, 19.78], [-5.15, -5.15, 20.99], [-10.31, 0.0, 20.99], [-8.59, 1.72, 20.99], [-6.87, 0.0, 20.99], [-12.03, 0.0, 22.21], [-8.59, 0.0, 22.21], [-10.26, -0.0, 23.34], [-8.57, 1.73, 23.42], [-6.9, -0.02, 23.33], [-5.14, -5.18, 23.44], [-10.22, 1.76, 24.61], [-6.9, 1.76, 24.65], [-8.52, 1.6, 25.89], [-6.58, 0.06, 25.63], [-5.15, -5.44, 28.01], [-10.62, 0.15, 25.65], [-8.19, 0.69, 27.83], [-11.76, -0.3, 27.16], [-9.93, -0.32, 28.14], [-8.59, 2.45, 28.24], [-2.58, -1.72, 6.66], [-6.84, -3.44, 6.93], [-8.6, 3.44, 7.53], [-5.16, -3.44, 7.69], [-6.68, 3.44, 9.18], [-5.08, -1.72, 8.68], [-10.27, 3.44, 8.61], [-8.48, 5.16, 8.86], [-6.86, -1.72, 10.13], [-3.39, -1.72, 9.99], [-5.14, -1.72, 11.21], [-10.3, 3.44, 11.19], [-1.72, -1.72, 11.27], [-6.88, 3.44, 11.39], [-5.15, -3.44, 12.49], [-8.59, 3.44, 12.49], [-3.44, 0.0, 13.7], [-1.72, -1.72, 13.7], [-6.87, 6.87, 13.7], [-5.15, -1.72, 13.7], [-3.44, -1.72, 14.92], [-6.87, 5.15, 14.92], [-1.72, -1.72, 16.13], [-6.87, 6.87, 16.13], [-5.15, -1.72, 16.13], [-3.44, 0.0, 16.13], [-1.72, 0.0, 17.35], [-5.15, 0.0, 17.35], [-6.87, 3.44, 18.56], [-5.15, -1.72, 18.56], [-10.31, 3.44, 18.56], [-1.72, -1.72, 18.56], [-6.87, 5.15, 19.78], [-3.44, -1.72, 19.78], [-5.15, -1.72, 20.99], [-10.31, 3.44, 20.99], [-8.59, 5.15, 20.99], [-6.87, 3.44, 20.99], [-5.15, -3.44, 22.21], [-8.59, 3.44, 22.21], [-10.31, 3.43, 23.46], [-1.73, -1.72, 23.3], [-6.86, 3.44, 23.45], [-5.19, -1.74, 23.47], [-3.43, -1.78, 24.61], [-6.89, 5.1, 24.6], [-8.6, 4.86, 25.49], [-6.66, 3.46, 25.94], [-5.71, -2.09, 26.09], [-10.46, 3.34, 25.96], [-8.58, 3.94, 27.12], [-5.12, -3.67, 27.18], [-4.89, -2.12, 28.22], [-1.85, -1.16, 27.67], [-8.34, 3.47, 46.97], [-11.08, 2.1, 47.2], [-11.09, 2.09, 43.93], [-8.34, 3.47, 43.85], [-8.34, 3.46, 40.65], [-11.09, 2.09, 40.65], [-11.09, 2.09, 37.4], [-8.34, 3.46, 37.4], [-8.29, 3.47, 34.21], [-11.07, 2.12, 34.25], [-11.04, 2.19, 31.22], [-8.27, 3.58, 30.88], [-6.96, -6.15, 46.97], [-2.84, -0.65, 47.2], [-2.84, -0.66, 43.93], [-6.97, -6.15, 43.85], [-6.97, -6.16, 40.65], [-2.84, -0.66, 40.65], [-2.84, -0.66, 37.4], [-6.97, -6.16, 37.4], [-6.92, -6.17, 34.04], [-2.84, -0.64, 34.2], [-2.67, -0.46, 31.15], [-6.88, -5.96, 30.59], [-4.21, 2.1, 46.97], [-6.96, 0.72, 47.2], [-6.96, 0.72, 43.93], [-4.22, 2.09, 43.85], [-4.22, 2.09, 40.65], [-6.97, 0.72, 40.65], [-6.97, 0.72, 37.4], [-4.22, 2.09, 37.4], [-4.26, 2.13, 34.04], [-7.0, 0.7, 34.04], [-7.29, 0.64, 30.59], [-4.29, 2.1, 30.7], [-9.71, -0.65, 46.97], [-5.59, 4.85, 47.2], [-5.59, 4.84, 43.93], [-9.72, -0.66, 43.85], [-9.72, -0.66, 40.65], [-5.59, 4.84, 40.65], [-5.59, 4.84, 37.4], [-9.72, -0.66, 37.4], [-9.74, -0.72, 34.15], [-5.61, 4.85, 34.21], [-5.99, 5.04, 28.7], [-10.07, -0.7, 30.96], [-5.59, -2.03, 46.97], [-8.34, -3.4, 47.2], [-8.34, -3.4, 43.93], [-5.59, -2.03, 43.85], [-5.59, -2.03, 40.65], [-8.34, -3.41, 40.65], [-8.34, -3.41, 37.4], [-5.59, -2.03, 37.4], [-5.62, -2.02, 34.2], [-8.33, -3.44, 34.01], [-8.28, -3.14, 30.49], [-5.46, -1.89, 30.92]], "largest_force_eV_per_A": 0.068}, "notes_on_the_results": {"warnings": ["LiZnN's bare levels, and so the dipole, are those of its partly filled plane, and may be far from a real surface's. So may the line-up, where the crystals hardly bond.", "The joined cell has rearranged, moving an atom of Li in LiZnN by 2.2 Å and an atom of Na in NaI by 2.3 Å, and another search could end elsewhere.", "Alone, the slab of LiZnN has rearranged, moving an atom of Li by 2.2 Å. Its bare levels are that slab's, and the work is measured against it."]}, "run_times": ["structure search with the learned potential PET-MAD and D3 (276 atoms): 1,404 s on 16 vCPUs (AMD EPYC).", "r²SCAN+rVV10 potentials and edges of a bulk crystal in our DFT code, 2 runs (2 to 3 atoms): 3 to 7 s each on 16 vCPUs (AMD EPYC, Intel Xeon).", "HSE06 band edges of a bulk crystal in our DFT code, 2 runs (2 to 3 atoms): 5 s each on 16 vCPUs (AMD EPYC).", "r²SCAN+rVV10 relaxation of a slab in our DFT code, 3 runs (60 to 276 atoms): 26 to 3,521 s each on 16 vCPUs (AMD EPYC).", "r²SCAN+rVV10 single point of a slab in our DFT code, 3 runs (60 to 276 atoms): 19 to 297 s each on 16 vCPUs (AMD EPYC)."]}